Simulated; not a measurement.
{"formula": "Tb4OsCl4", "space_group": "C2/c", "property": "orbital make-up of the electronic states", "method": {"name": "r²SCAN+rVV10, with Löwdin's projections of the states", "program": "our DFT code", "known_error": "In our tests on 61 crystals, our DFT code and VASP agreed within 0.05 eV on a centre and 1 point on a share nine times in ten, but another choice of orbitals often changes a share by 10 to 60% of itself, and typically moves a centre by 0.1 eV, or by 0.3 for an early metal's d and 0.7 for a metal's p."}, "notes": ["Our DFT code projects the states on free atoms' orbitals, made orthogonal by Löwdin's method, and our own script averages over energy, so counts and shares are approximate.", "A shell's centre is the mean energy of the middle 80% of its filled states, over all its element's atoms, and its marks are the means around their 10% and 90% points. Its count includes its share of the bonds, so a formally empty shell has one too.", "Energies are from the valence-band top, and states are counted down to −12 eV, or −17 for Tb 5d and Cl 3p. A shell may have gaps between its marks, so its centre is a mean and needn't be a level. Weight in a distant band can pull a mark far out, and the centre too.", "The shares of the highest filled and the lowest empty state are means over any states that are degenerate with them. Those within 0.3 eV can differ, since a flatter band nearby can outweigh that state.", "The rest of the states lies in shells that aren't named, such as most elements' outer s, or in no orbital, as between the atoms. Most metals' empty p shells aren't projected on, so their neighbours' counts and shares take in part of that weight.", "The d shell of Tb is wide enough to take in part of the neighbours' states, so its weight in the filled states can be too high.", "These states are calculated without spin–orbit coupling, which would split Os 5d.", "The remaining notes are on the crystal's structure and ground state.", "Tb is calculated as trivalent, with its 4f electrons held in the core, so their moment and levels are left out. Its PAW file is pslibrary's, regenerated with an added f projector that was set by agreement with VASP.", "With spin–orbit coupling a gap in r²SCAN+rVV10 is usually too narrow, so it needn't be nearer the real one than the gap without.", "The ground state's values with spin–orbit coupling are our DFT code's without it, plus the changes that VASP finds in r²SCAN, since our DFT code can't add it with our PAW files that hold 4f electrons in the core."], "caution": "The crystal's structure or ground state is in some doubt; see the notes after the results.", "structure": {"cell": {"a": 12.125, "b": 11.947, "c": 6.471, "beta": 90.32}, "sites": [["Tb", "8f", 0.0772, 0.1838, 0.4877], ["Tb", "8f", 0.1815, 0.0775, 0.0074], ["Os", "4e", 0, 0.9934, 0.25], ["Cl", "8f", 0.1193, 0.3024, 0.0949], ["Cl", "8f", 0.1979, 0.3848, 0.5954]], "relaxed_in": "r²SCAN+rVV10", "starting_structure": "a guess, made by putting other elements into another crystal's structure, and relaxing or resizing it with learned potentials"}, "values": {"filled_shells": {"Tb 5d": {"electrons_per_atom": 1.9, "centre_eV": -2.7, "lower_mark_eV": -6.8, "upper_mark_eV": -0.3}, "Os 5d": {"electrons_per_atom": 6.9, "centre_eV": -2.42, "lower_mark_eV": -3.0, "upper_mark_eV": -1.7}, "Cl 3p": {"electrons_per_atom": 5.4, "centre_eV": -6.38, "lower_mark_eV": -7.3, "upper_mark_eV": -5.5}}, "shares_within_0.3_eV_of_the_valence_band_top_percent": {"Tb 5d": 84, "Cl 3p": 1, "the rest": 14}, "shares_within_0.3_eV_of_the_conduction_band_bottom_percent": {"Tb 5d": 78, "Os 5d": 10, "Cl 3p": 2, "the rest": 10}, "shares_of_the_highest_filled_state_percent": {"Tb 5d": 86, "Cl 3p": 1, "the rest": 13}, "shares_of_the_lowest_empty_state_percent": {"Tb 5d": 82, "Os 5d": 8, "Cl 3p": 1, "the rest": 9}}, "ground_state": {"method": "r²SCAN+rVV10", "program": "our DFT code", "energy_above_hull_meV_per_atom": 0, "magnetic_order_without_4f_moments": "none"}, "notes_on_the_results": {"notes": ["The remaining notes are on the crystal's structure and ground state.", "The ground state's band edges weren't searched for again with spin–orbit coupling, so its gap with that may be too wide.", "At its size, the gap in r²SCAN+rVV10 is typically 20 to 40% too narrow, by our tests, and can be under half the real one."]}, "run_times": {"this_property": ["Our DFT code, r²SCAN+rVV10 single point with density of states (18 atoms, 80 k-points, 441-point k-mesh for the density of states): 1.8 min on 16 vCPUs (Intel Xeon)."]}}